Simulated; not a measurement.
{"material": "P4/mmm TiAl(110) on P3₁21 Te(10-10)", "family": "metals on semiconductors and insulators", "design": {"substrate": "Te", "film": "TiAl", "fit": 1}, "method": "One abrupt interface between two stoichiometric slabs in vacuum, at 0 K, with the film strained to the substrate. Indices are on the axes of each space group's standard setting. Each crystal was relaxed beforehand in r²SCAN+rVV10 in VASP. The learned potential PET-MAD ranked its faces and endings, and with D3 chose the arrangement, and but for magnetic metals and some other magnets set the film's thinning and inner displacements and each slab's far face, which DFT holds as they are. r²SCAN+rVV10 in our DFT code (PAW, 480 eV, dipole correction) relaxed up to 6 Å on each side of the interface, and the same atoms of each slab alone, for up to three pairs of endings. The values are those of the pair with the highest work of separation less the cost of its two cuts, which is the potential's less what the bare slabs gain in DFT. Band edges are those of the unstrained bulk crystals in HSE06, plus any spin–orbit shift from r²SCAN in VASP, lined up by the atoms' potentials in each slab's middle, and followed to the interface along any field there.", "check_against_measurements": {"summary": "The barriers were compared with published measurements on 249 pairs, whatever face was measured and with a pair's two barriers related by its measured gap, and were 0.45 eV off for electrons and 0.53 for holes (root mean square), with the largest misses on wide gaps. Their differences between two substrates under one metal beat predicting none, though for electrons only narrowly without the gaps of over 5 eV, but those between two metals on one substrate didn't: they were 0.44 eV off against 0.38, though 70% of those measured at 0.2 eV or more had the right sign. The works were compared with those of 62 pairs, mostly from liquid drops on ceramics or glass and then raised by 28% (the median by which the solid metals' calculated surface energies exceed their liquids' measured surface tensions), and were 0.76 J/m² too high on average, most of all on nitrides, SiC and diamond, and their differences were worse than predicting none (1.04 against 0.54 J/m²). The dipole is unchecked. Where two metals' barriers were calculated to differ by 0.65 eV or more, the measured difference was typically a third of that, so a ranking of metals is the calculation's, and may not hold in real contacts. The 25 electron barriers that were calculated at 0.6 eV or less, with 1.5 eV or more for holes, were 0.5 eV too low on average. About a fifth of the library was added after this comparison: most of its magnets, ordered alloys and semimetals, every crystal of over 24 atoms, and those with Pr, Nd or a noble gas. Eleven electron barriers with those metals, seven of them Cr's, were then 0.77 eV off, or 0.43 without Cr on BN, which was 2.2 eV too low. Three more were stopped unfinished.", "properties": {"electron barrier": {"bar": "missed, with an error in a change of substrate of 0.63 eV, against a bar of 0.40 and 1.31 for predicting no change", "least_change_taken_as_resolved": "0.65 eV"}, "hole barrier": {"bar": "missed, with an error in a change of substrate of 0.80 eV, against a bar of 0.40 and 1.71 for predicting no change", "least_change_taken_as_resolved": "0.8 eV"}}, "failed": {"a barrier's change between two metals on one substrate": "an error of 0.44 eV, against a bar of 0.40 and 0.38 for predicting no change", "work of separation": "an error in a change of 1.04 J/m², against a bar of 0.45 and 0.54 for predicting no change"}}, "known_limit": "Against measurements of liquid metals on crystals with a gap, this method's works of separation did worse than predicting no change. They are those of ideal, clean faces, and can be many times the measured ones, above all on diamond, SiC and nitrides.", "warnings": ["Nothing tests how far the two crystals would react in time, or whether this interface could be grown. Other faces, endings or oxygen contents can give very different values."], "caution": "Some of these results are doubtful; see the notes after them.", "substrate": {"formula": "Te", "space_group": "P3_121", "lattice_lengths_A": [4.467, 4.467, 5.95], "face": "(10-10)", "cells_in_the_ending": 1, "outer_planes_before_relaxing": "Te, Te at 1.0 Å, Te at 2.1 Å", "hse06_gap_eV": 0.41, "r2scan_rvv10_gap_without_spin_orbit_coupling_eV": 0.34, "spin_orbit_coupling_included": true, "bare_ionisation_energy_eV": 4.7, "bare_electron_affinity_eV": 4.29}, "film": {"formula": "TiAl", "space_group": "P4/mmm", "lattice_lengths_A": [2.806, 2.806, 4.061], "face": "(110)", "cells_in_the_ending": 1, "outer_planes_before_relaxing": "TiAl, TiAl at 2.0 Å", "on_the_relaxed_bare_face": "each element's outermost atom lies at a depth of 0.0 Å for Al and 0.0 Å for Ti", "note": "The lattice lengths are the unstrained crystal's, and the bare levels the strained film's.", "bare_work_function_eV": 4.2}, "fit": "10 cells of TiAl(110) on 6 of Te(10-10), with [1-1-2] along [1-210], in 159.5 Å² and 228 atoms; the film is strained by +0.6% and −1.7% in the plane and +0.6% along its normal", "values": {"electron_barrier_eV": 0.27, "hole_barrier_eV": 0.14, "work_of_separation_J_per_m2": 2.21, "shortest_distance_across_A": 2.62, "interface_dipole_eV": -0.36}, "standard_errors": {}, "definitions": {"electron_barrier_eV": "The substrate's conduction edge less the Fermi level.", "hole_barrier_eV": "The Fermi level less the substrate's valence edge.", "work_of_separation_J_per_m2": "The energy to part the interface into two relaxed slabs, with the film still strained.", "shortest_distance_across_A": "The shortest distance between an atom of the substrate and one of the film.", "interface_dipole_eV": "How far joining raises the film's levels against the substrate's, from where a common vacuum level puts them."}, "search": ["the learned potential PET-MAD, with D3's dispersion, relaxed 32 placings, and has a work of separation of 2.43 J/m² for this one", "Te ends, before relaxing and in one cell of its face, in Te, Te at 1.0 Å, Te at 2.1 Å", "TiAl ends, before relaxing and in one cell of its face, in TiAl, TiAl at 2.0 Å", "TiAl's (110) is (100) on the fcc-like axes that are often used for it"], "other_endings": [], "bonding": "shortest distance across 2.62 Å (Al–Te, the film's atom first); contacts within 1.17 times their covalent radii and 0.7 Å of both atoms' shortest: Al–Te 12.5 per nm² at 2.62–2.93 Å, Ti–Te 16.3 per nm² at 2.70–2.97 Å", "structure": {"cell_A": [[8.933, 0.0, 0.0], [0.0, 17.851, 0.0], [0.0, 0.0, 48.0]], "symbols": "Te Te Te Te Te Te Te Te Te Te Te Te Te Te Te Te Te Te Te Te Te Te Te Te Te Te Te Te Te Te Te Te Te Te Te Te Te Te Te Te Te Te Te Te Te Te Te Te Te Te Te Te Te Te Te Te Te Te Te Te Te Te Te Te Te Te Te Te Te Te Te Te Te Te Te Te Te Te Te Te Te Te Te Te Te Te Te Te Te Te Te Te Te Te Te Te Te Te Te Te Te Te Te Te Te Te Te Te Ti Al Ti Al Ti Al Ti Al Ti Al Ti Al Ti Al Ti Al Ti Al Ti Al Ti Al Ti Al Ti Al Ti Al Ti Al Ti Al Ti Al Ti Al Ti Al Ti Al Ti Al Ti Al Ti Al Ti Al Ti Al Ti Al Ti Al Ti Al Ti Al Ti Al Ti Al Ti Al Ti Al Ti Al Ti Al Ti Al Ti Al Ti Al Ti Al Ti Al Ti Al Ti Al Ti Al Ti Al Ti Al Ti Al Ti Al Ti Al Ti Al Ti Al Ti Al Ti Al Ti Al Ti Al Ti Al Ti Al Ti Al Ti Al Ti Al Ti Al", "substrate_atoms": 108, "positions_from_the_learned_potential_A": [[2.75, 17.74, 7.19], [1.07, 1.9, 8.1], [2.82, 3.88, 9.21], [0.57, 17.84, 11.11], [3.28, 1.98, 12.12], [0.59, 3.97, 13.15], [2.83, 0.0, 14.97], [1.05, 1.98, 15.99], [2.83, 3.97, 17.02], [0.59, 0.0, 18.83], [3.28, 1.98, 19.86], [0.59, 3.97, 20.89], [2.83, 0.0, 22.7], [1.05, 1.98, 23.73], [2.86, 4.07, 24.73], [8.5, 16.89, 28.56], [2.1, 0.3, 28.61], [0.64, 3.53, 28.59], [2.75, 5.84, 7.19], [1.07, 7.85, 8.1], [2.82, 9.83, 9.21], [0.57, 5.94, 11.11], [3.28, 7.93, 12.12], [0.59, 9.92, 13.15], [2.83, 5.95, 14.97], [1.05, 7.93, 15.99], [2.83, 9.92, 17.02], [0.59, 5.95, 18.83], [3.28, 7.93, 19.86], [0.59, 9.92, 20.89], [2.83, 5.95, 22.7], [1.05, 7.93, 23.73], [3.27, 10.01, 24.95], [0.1, 6.79, 26.04], [2.07, 6.72, 28.98], [0.11, 10.2, 28.98], [2.75, 11.79, 7.19], [1.07, 13.8, 8.1], [2.82, 15.78, 9.21], [0.57, 11.89, 11.11], [3.28, 13.88, 12.12], [0.59, 15.87, 13.15], [2.83, 11.9, 14.97], [1.05, 13.88, 15.99], [2.83, 15.87, 17.02], [0.59, 11.9, 18.83], [3.28, 13.88, 19.86], [0.59, 15.87, 20.89], [2.83, 11.9, 22.7], [1.05, 13.88, 23.73], [3.14, 16.38, 25.03], [0.33, 12.65, 26.1], [3.66, 11.93, 29.03], [2.16, 14.74, 28.7], [7.22, 17.74, 7.19], [5.54, 1.9, 8.1], [7.28, 3.88, 9.21], [5.04, 17.84, 11.11], [7.75, 1.98, 12.12], [5.06, 3.97, 13.15], [7.29, 0.0, 14.97], [5.52, 1.98, 15.99], [7.29, 3.97, 17.02], [5.06, 0.0, 18.83], [7.75, 1.98, 19.86], [5.06, 3.97, 20.89], [7.29, 0.0, 22.7], [5.52, 1.98, 23.73], [7.59, 4.5, 25.01], [4.77, 0.76, 26.06], [7.02, 2.28, 28.59], [3.83, 3.25, 28.86], [7.22, 5.84, 7.19], [5.54, 7.85, 8.1], [7.28, 9.83, 9.21], [5.04, 5.94, 11.11], [7.75, 7.93, 12.12], [5.06, 9.92, 13.15], [7.29, 5.95, 14.97], [5.52, 7.93, 15.99], [7.29, 9.92, 17.02], [5.06, 5.95, 18.83], [7.75, 7.93, 19.86], [5.06, 9.92, 20.89], [7.29, 5.95, 22.7], [5.52, 7.93, 23.73], [7.66, 10.35, 25.03], [4.42, 6.89, 26.02], [7.0, 5.69, 28.72], [5.48, 8.51, 29.05], [7.22, 11.79, 7.19], [5.54, 13.8, 8.1], [7.28, 15.78, 9.21], [5.04, 11.89, 11.11], [7.75, 13.88, 12.12], [5.06, 15.87, 13.15], [7.29, 11.9, 14.97], [5.52, 13.88, 15.99], [7.29, 15.87, 17.02], [5.06, 11.9, 18.83], [7.75, 13.88, 19.86], [5.06, 15.87, 20.89], [7.29, 11.9, 22.7], [5.52, 13.88, 23.73], [7.35, 15.83, 24.67], [5.31, 11.21, 26.5], [7.1, 13.69, 28.95], [5.31, 17.11, 28.91], [8.14, 7.53, 40.81], [1.89, 6.63, 40.81], [7.26, 9.31, 38.83], [1.0, 8.42, 38.86], [8.15, 7.53, 36.85], [0.11, 10.2, 36.85], [7.27, 9.31, 34.89], [1.01, 8.4, 34.89], [8.22, 7.49, 32.88], [0.11, 10.21, 32.94], [7.28, 9.35, 30.95], [1.02, 8.38, 30.96], [1.0, 3.96, 40.81], [3.68, 3.06, 40.81], [0.11, 5.74, 38.83], [2.79, 4.85, 38.86], [1.01, 3.96, 36.85], [1.9, 6.63, 36.85], [0.14, 5.72, 34.89], [2.82, 4.84, 34.86], [1.11, 3.96, 32.87], [1.93, 6.6, 32.89], [0.1, 5.58, 30.64], [2.91, 4.86, 30.94], [4.57, 5.74, 40.81], [7.25, 4.85, 40.81], [3.68, 7.53, 38.83], [6.36, 6.63, 38.86], [4.58, 5.74, 36.85], [5.47, 8.42, 36.85], [3.71, 7.51, 34.89], [6.39, 6.62, 34.86], [4.63, 5.69, 32.87], [5.49, 8.43, 32.97], [3.74, 7.58, 30.97], [6.4, 6.69, 31.09], [8.14, 16.45, 40.81], [1.89, 15.56, 40.81], [7.26, 0.39, 38.83], [1.0, 17.34, 38.86], [8.15, 16.45, 36.85], [0.11, 1.28, 36.85], [7.25, 0.39, 34.89], [0.99, 17.36, 34.84], [8.05, 16.46, 32.87], [0.1, 1.28, 32.89], [7.25, 0.4, 30.71], [0.91, 17.44, 31.07], [2.78, 0.39, 40.81], [5.47, 17.35, 40.81], [1.9, 2.17, 38.83], [4.58, 1.28, 38.86], [2.79, 0.39, 36.85], [3.68, 3.06, 36.85], [1.91, 2.17, 34.89], [4.58, 1.28, 34.86], [2.82, 0.43, 32.87], [3.72, 3.06, 32.85], [1.89, 2.17, 30.73], [4.57, 1.28, 30.91], [6.36, 2.17, 40.81], [0.11, 1.28, 40.81], [5.47, 3.96, 38.83], [8.15, 3.06, 38.86], [6.37, 2.17, 36.85], [7.26, 4.85, 36.85], [5.5, 3.94, 34.88], [8.16, 3.06, 34.84], [6.33, 2.13, 32.87], [7.32, 4.81, 32.86], [5.76, 3.97, 30.65], [8.23, 2.98, 31.07], [1.0, 12.88, 40.81], [3.68, 11.99, 40.81], [0.11, 14.67, 38.83], [2.79, 13.77, 38.86], [1.01, 12.88, 36.85], [1.9, 15.56, 36.85], [0.09, 14.7, 34.89], [2.76, 13.79, 34.86], [0.92, 12.92, 32.88], [1.83, 15.6, 32.87], [0.13, 14.84, 30.63], [2.74, 13.74, 31.09], [4.57, 14.67, 40.81], [7.25, 13.78, 40.81], [3.68, 16.45, 38.83], [6.36, 15.56, 38.86], [4.58, 14.67, 36.85], [5.47, 17.34, 36.85], [3.66, 16.47, 34.89], [6.33, 15.58, 34.87], [4.53, 14.72, 32.88], [5.43, 17.35, 32.85], [3.37, 16.45, 30.67], [6.25, 15.54, 30.96], [2.78, 9.31, 40.81], [5.47, 8.42, 40.81], [1.9, 11.1, 38.83], [4.58, 10.2, 38.86], [2.79, 9.31, 36.85], [3.68, 11.99, 36.85], [1.88, 11.11, 34.89], [4.58, 10.21, 34.88], [2.76, 9.28, 32.92], [3.65, 11.99, 32.97], [1.87, 11.06, 30.95], [4.57, 10.21, 31.08], [6.36, 11.1, 40.81], [0.11, 10.2, 40.81], [5.47, 12.88, 38.83], [8.15, 11.99, 38.86], [6.37, 11.1, 36.85], [7.26, 13.77, 36.85], [5.45, 12.9, 34.89], [8.14, 12.01, 34.89], [6.39, 11.14, 32.92], [7.22, 13.82, 32.9], [5.42, 12.85, 30.95], [8.13, 12.04, 30.94]], "relaxed_positions_A": [[2.75, 17.74, 7.19], [1.07, 1.9, 8.1], [2.82, 3.88, 9.21], [0.57, 17.84, 11.11], [3.28, 1.98, 12.12], [0.59, 3.97, 13.15], [2.83, 0.0, 14.97], [1.05, 1.98, 15.99], [2.83, 3.97, 17.02], [0.59, 0.0, 18.83], [3.28, 1.98, 19.86], [0.59, 3.97, 20.89], [2.83, 0.0, 22.7], [1.05, 1.98, 23.73], [2.86, 4.05, 24.7], [8.5, 16.87, 28.56], [2.1, 0.28, 28.62], [0.67, 3.53, 28.57], [2.75, 5.84, 7.19], [1.07, 7.85, 8.1], [2.82, 9.83, 9.21], [0.57, 5.94, 11.11], [3.28, 7.93, 12.12], [0.59, 9.92, 13.15], [2.83, 5.95, 14.97], [1.05, 7.93, 15.99], [2.83, 9.92, 17.02], [0.59, 5.95, 18.83], [3.28, 7.93, 19.86], [0.59, 9.92, 20.89], [2.83, 5.95, 22.7], [1.05, 7.93, 23.73], [3.28, 10.07, 24.91], [0.19, 6.75, 26.02], [2.08, 6.72, 29.03], [0.1, 10.21, 29.03], [2.75, 11.79, 7.19], [1.07, 13.8, 8.1], [2.82, 15.78, 9.21], [0.57, 11.89, 11.11], [3.28, 13.88, 12.12], [0.59, 15.87, 13.15], [2.83, 11.9, 14.97], [1.05, 13.88, 15.99], [2.83, 15.87, 17.02], [0.59, 11.9, 18.83], [3.28, 13.88, 19.86], [0.59, 15.87, 20.89], [2.83, 11.9, 22.7], [1.05, 13.88, 23.73], [3.13, 16.37, 25.0], [0.39, 12.63, 26.06], [3.64, 11.87, 29.06], [2.19, 14.75, 28.69], [7.22, 17.74, 7.19], [5.54, 1.9, 8.1], [7.28, 3.88, 9.21], [5.04, 17.84, 11.11], [7.75, 1.98, 12.12], [5.06, 3.97, 13.15], [7.29, 0.0, 14.97], [5.52, 1.98, 15.99], [7.29, 3.97, 17.02], [5.06, 0.0, 18.83], [7.75, 1.98, 19.86], [5.06, 3.97, 20.89], [7.29, 0.0, 22.7], [5.52, 1.98, 23.73], [7.56, 4.49, 24.99], [4.86, 0.7, 26.02], [7.05, 2.28, 28.59], [3.84, 3.21, 28.91], [7.22, 5.84, 7.19], [5.54, 7.85, 8.1], [7.28, 9.83, 9.21], [5.04, 5.94, 11.11], [7.75, 7.93, 12.12], [5.06, 9.92, 13.15], [7.29, 5.95, 14.97], [5.52, 7.93, 15.99], [7.29, 9.92, 17.02], [5.06, 5.95, 18.83], [7.75, 7.93, 19.86], [5.06, 9.92, 20.89], [7.29, 5.95, 22.7], [5.52, 7.93, 23.73], [7.61, 10.28, 24.97], [4.55, 6.84, 26.01], [6.97, 5.66, 28.72], [5.47, 8.58, 29.08], [7.22, 11.79, 7.19], [5.54, 13.8, 8.1], [7.28, 15.78, 9.21], [5.04, 11.89, 11.11], [7.75, 13.88, 12.12], [5.06, 15.87, 13.15], [7.29, 11.9, 14.97], [5.52, 13.88, 15.99], [7.29, 15.87, 17.02], [5.06, 11.9, 18.83], [7.75, 13.88, 19.86], [5.06, 15.87, 20.89], [7.29, 11.9, 22.7], [5.52, 13.88, 23.73], [7.35, 15.84, 24.64], [5.39, 11.24, 26.44], [7.08, 13.7, 29.0], [5.31, 17.16, 28.98], [8.14, 7.53, 40.86], [1.89, 6.64, 40.86], [7.25, 9.31, 38.88], [1.0, 8.42, 38.92], [8.15, 7.53, 36.9], [0.11, 10.21, 36.9], [7.27, 9.32, 34.95], [1.0, 8.4, 34.93], [8.23, 7.49, 32.93], [0.1, 10.21, 32.98], [7.27, 9.35, 31.0], [1.02, 8.36, 31.0], [0.99, 3.96, 40.86], [3.68, 3.07, 40.86], [0.11, 5.74, 38.88], [2.79, 4.85, 38.92], [1.0, 3.96, 36.9], [1.89, 6.64, 36.9], [0.14, 5.72, 34.94], [2.81, 4.84, 34.91], [1.11, 3.95, 32.91], [1.93, 6.59, 32.92], [0.09, 5.54, 30.68], [2.94, 4.84, 30.97], [4.57, 5.75, 40.86], [7.25, 4.85, 40.86], [3.68, 7.53, 38.88], [6.36, 6.64, 38.92], [4.57, 5.75, 36.9], [5.47, 8.42, 36.9], [3.69, 7.52, 34.95], [6.39, 6.63, 34.9], [4.62, 5.69, 32.91], [5.5, 8.42, 33.02], [3.77, 7.57, 30.99], [6.42, 6.69, 31.07], [8.14, 16.46, 40.86], [1.89, 15.56, 40.86], [7.25, 0.39, 38.88], [1.0, 17.35, 38.92], [8.15, 16.46, 36.9], [0.11, 1.28, 36.9], [7.24, 0.39, 34.95], [0.99, 17.36, 34.87], [8.04, 16.47, 32.92], [0.11, 1.28, 32.93], [7.3, 0.41, 30.73], [0.92, 17.44, 31.1], [2.78, 0.39, 40.86], [5.46, 17.35, 40.86], [1.89, 2.17, 38.88], [4.57, 1.28, 38.92], [2.79, 0.39, 36.9], [3.68, 3.07, 36.9], [1.9, 2.18, 34.95], [4.57, 1.28, 34.9], [2.82, 0.44, 32.92], [3.73, 3.07, 32.89], [1.85, 2.15, 30.74], [4.57, 1.28, 30.97], [6.35, 2.18, 40.86], [0.1, 1.28, 40.86], [5.47, 3.96, 38.88], [8.15, 3.06, 38.92], [6.36, 2.18, 36.9], [7.25, 4.85, 36.9], [5.49, 3.95, 34.94], [8.16, 3.06, 34.87], [6.33, 2.12, 32.92], [7.32, 4.8, 32.89], [5.78, 3.95, 30.68], [8.23, 2.97, 31.09], [0.99, 12.89, 40.86], [3.68, 11.99, 40.86], [0.11, 14.67, 38.88], [2.79, 13.78, 38.92], [1.0, 12.89, 36.9], [1.89, 15.56, 36.9], [0.08, 14.69, 34.95], [2.76, 13.79, 34.89], [0.91, 12.93, 32.93], [1.82, 15.61, 32.89], [0.13, 14.87, 30.66], [2.72, 13.74, 31.08], [4.57, 14.67, 40.86], [7.25, 13.78, 40.86], [3.68, 16.45, 38.88], [6.36, 15.56, 38.92], [4.57, 14.67, 36.9], [5.47, 17.35, 36.9], [3.66, 16.46, 34.94], [6.34, 15.58, 34.91], [4.53, 14.73, 32.92], [5.42, 17.35, 32.89], [3.35, 16.46, 30.71], [6.23, 15.55, 31.0], [2.78, 9.32, 40.86], [5.46, 8.42, 40.86], [1.89, 11.1, 38.88], [4.57, 10.21, 38.92], [2.79, 9.32, 36.9], [3.68, 11.99, 36.9], [1.88, 11.09, 34.95], [4.57, 10.21, 34.92], [2.75, 9.27, 32.98], [3.65, 12.0, 33.0], [1.87, 11.06, 31.01], [4.58, 10.21, 31.11], [6.35, 11.1, 40.86], [0.1, 10.21, 40.86], [5.47, 12.88, 38.88], [8.15, 11.99, 38.92], [6.36, 11.1, 36.9], [7.25, 13.78, 36.9], [5.46, 12.9, 34.95], [8.14, 12.01, 34.93], [6.4, 11.15, 32.97], [7.22, 13.82, 32.92], [5.37, 12.85, 30.98], [8.12, 12.07, 30.98]], "largest_force_eV_per_A": 0.04}, "notes_on_the_results": {"warnings": ["The joined cell has rearranged, moving an atom of Te in Te by 2.7 Å, and another search could end elsewhere.", "The crystals have begun to react or mix, and the values include that. These atoms have lost at least half of their shortest bonds to their own crystal, and are bonded to the other: 2 Te of Te (from Te to Ti)."]}, "run_times": ["structure search with the learned potential PET-MAD and D3 (228 atoms): 608 s on 16 vCPUs (AMD EPYC).", "r²SCAN+rVV10 potentials and edges of a bulk crystal in our DFT code (3 atoms): 4 s on 16 vCPUs (AMD EPYC).", "HSE06 band edges of a bulk crystal in our DFT code (3 atoms): 7 s on 16 vCPUs (AMD EPYC).", "r²SCAN+rVV10 relaxation of a slab in our DFT code, 3 runs (108 to 228 atoms): 78 to 871 s each on 16 vCPUs (AMD EPYC).", "r²SCAN+rVV10 single point of a slab in our DFT code (228 atoms): 369 s on 60 vCPUs (Intel Xeon).", "r²SCAN+rVV10 single point of a slab in our DFT code, 2 runs (108 to 120 atoms): 104 to 350 s each on 16 vCPUs (AMD EPYC, Intel Xeon)."]}